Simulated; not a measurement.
{"formula": "KCe2S6", "space_group": "Immm", "property": "orbital make-up of the electronic states", "method": {"name": "r²SCAN+rVV10, with Löwdin's projections of the states", "program": "our DFT code", "known_error": "In our tests on 61 crystals, our DFT code and VASP agreed within 0.05 eV on a centre and 1 point on a share nine times in ten, but another choice of orbitals often changes a share by 10 to 60% of itself, and typically moves a centre by 0.1 eV, or by 0.3 for an early metal's d and 0.7 for a metal's p."}, "notes": ["Our DFT code projects the states on free atoms' orbitals, made orthogonal by Löwdin's method, and our own script averages over energy, so counts and shares are approximate.", "A shell's centre is the mean energy of the middle 80% of its filled states, over all its element's atoms, and its marks are the means around their 10% and 90% points. Its count includes its share of the bonds, so a formally empty shell has one too.", "Energies are from the Fermi level, and states are counted down to −12 eV, or −17 for K 3p, Ce 5d and S 3p. A shell may have gaps between its marks, so its centre is a mean and needn't be a level. Weight in a distant band can pull a mark far out, and the centre too.", "Densities of states are of both spins, and are converged to about 5%, except beside narrow peaks and in dips. Those at the Fermi level are averaged over about 0.1 eV, so beside a steep edge they take in its tail.", "The empty d shell of K isn't projected on, though those of Ca, Sr and Ba are. So the other atoms' figures take in part of that weight, and can read up to about a fifth higher than they would beside one of those three.", "The rest of the states lies in shells that aren't named, such as most elements' outer s, or in no orbital, as between the atoms. Most metals' empty p shells aren't projected on, so their neighbours' counts and shares take in part of that weight.", "The d shell of Ce is wide enough to take in part of the neighbours' states, so its weight in the filled states and at the Fermi level can be too high.", "These states are calculated without spin–orbit coupling, which would split Ce 4f.", "The remaining notes are on the crystal's structure and ground state.", "r²SCAN leaves the 4f electron of trivalent Ce at the Fermi level, which can make an insulator a metal. A partly filled 4f shell has several states in r²SCAN, and a calculation can end in one that is up to 0.1 eV per atom above the lowest.", "r²SCAN+rVV10 can give a metal moments that are too large, or that the real one lacks, and can choose the wrong order."], "caution": "The crystal's structure or ground state is in some doubt; see the notes after the results.", "values": {"filled_shells": {"K 3p": {"electrons_per_atom": 6.0, "centre_eV": -14.16, "lower_mark_eV": -14.2, "upper_mark_eV": -14.1}, "Ce 5d": {"electrons_per_atom": 2.0, "centre_eV": null, "lower_mark_eV": null, "upper_mark_eV": -1.8}, "Ce 4f": {"electrons_per_atom": 1.1, "centre_eV": -1.02, "lower_mark_eV": -2.8, "upper_mark_eV": 0.0}, "S 3p": {"electrons_per_atom": 4.4, "centre_eV": -3.24, "lower_mark_eV": -5.4, "upper_mark_eV": -1.5}}, "states_at_the_fermi_level_per_eV_per_atom": 0.52, "mean_states_per_eV_per_atom_in_ranges_from_the_fermi_level": {"−1.5 to 0 eV": 0.3, "−0.3 to 0 eV": 0.37, "0 to 0.3 eV": 0.37, "0 to 1.5 eV": 1.75}, "shares_at_the_fermi_level_percent": {"Ce 4f": 96, "Ce 5d": 2, "S 3p": 2, "the rest": 1}, "states_at_the_fermi_level_per_eV_per_atom_of_its_element": {"Ce 5d": 0.042, "Ce 4f": 2.24, "S 3p": 0.013}}, "structure": {"cell": {"a": 4.067, "b": 5.429, "c": 20.411}, "sites": [["K", "2a", 0, 0, 0], ["Ce", "4j", 0.5, 0, 0.3169], ["S", "4i", 0, 0, 0.2225], ["S", "8l", 0, 0.1915, 0.4022]], "relaxed_in": "r²SCAN+rVV10", "starting_structure": "a guess, made by putting other elements into another crystal's structure, and relaxing or resizing it with learned potentials"}, "ground_state": {"method": "r²SCAN+rVV10", "program": "our DFT code", "energy_above_hull_meV_per_atom": 0, "magnetic_order": "ferromagnetic", "kind_of_order_is_decided_in_this_method": false}, "notes_on_the_results": {"notes": ["Part of Ce 5d lies far down, among the s bands, which pull its lower mark down to −12.5 eV, and can pull its centre too, which comes out at −4.32 eV, so neither is given as a value.", "Within 1.5 eV of the Fermi level the density of states, per eV and atom and averaged over about 0.1 eV, is highest (3.92) at +0.80 eV. It stays above half of that from +0.63 to +1.13 eV. Unaveraged, it is under 0.002, as in a gap or a very light band, from about −0.92 to −0.12 eV.", "The remaining notes are on the crystal's structure and ground state.", "The magnetic order is undecided, since the lowest states are too close to rank with confidence."]}, "run_times": {"this_property": ["Our DFT code, r²SCAN+rVV10 single point with density of states (9 atoms, 9×9×9 k-mesh, 17×17×17 k-mesh for the density of states, spin-polarised): 81 s on 16 vCPUs (AMD EPYC)."]}}